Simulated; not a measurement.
{"formula": "AgInGa4Te8", "space_group": "C2", "property": "band gap", "method": {"name": "HSE06, without phonons or spin–orbit coupling, but for the values that name the coupling", "program": "dft", "known_error": "In our tests on 80 compounds of Cu or Ag, HSE06 missed the measured gap by 0.35 eV on average, and was usually too narrow."}, "notes": ["The change that spin–orbit coupling makes to the gap is from HSE06 made self-consistent with it."], "structure": {"cell": {"a": 8.652, "b": 11.828, "c": 8.65, "beta": 90.25}, "sites": [["Ag", "2a", 0, 0, 0], ["In", "2b", 0, 0.5052, 0.5], ["Ga", "2a", 0, 0.5145, 0], ["Ga", "2b", 0, 0.99, 0.5], ["Ga", "4c", 0.2379, 0.7528, 0.2463], ["Te", "4c", 0.0079, 0.366, 0.2352], ["Te", "4c", 0.0204, 0.8635, 0.7429], ["Te", "4c", 0.2319, 0.1395, 0.4861], ["Te", "4c", 0.2452, 0.6398, 0.9879]], "relaxed_in": "r²SCAN+rVV10", "starting_structure": "a guess, made by putting other elements into another crystal's structure, and relaxing or resizing it with learned potentials"}, "values": {"band_gap_eV": 0.94, "gap_type": "direct", "valence_top_at": "Γ", "conduction_bottom_at": "Γ", "least_direct_gap_eV": 0.94, "band_gap_with_spin_orbit_eV": 0.73, "least_direct_gap_with_spin_orbit_eV": 0.73}, "ground_state": {"method": "r²SCAN+rVV10", "program": "dft", "energy_above_hull_meV_per_atom": 0, "band_gap_eV": 0.57, "band_gap_with_spin_orbit_eV": 0.39, "magnetic_order": "none"}, "run_times": {"this_property": ["HSE06 single point with band energies (14 atoms, 45 k-points, bands at 4 k-points): 72 s on 32 vCPUs (AMD EPYC).", "HSE06 single point (14 atoms, 45 k-points): 3.7 min on 32 vCPUs (AMD EPYC).", "HSE06 single point (14 atoms, 8 k-points): 16 s on 16 vCPUs (AMD EPYC).", "HSE06+SOC single point (14 atoms, 8 k-points): 2.2 min on 16 vCPUs (AMD EPYC).", "Together these used 3.3 vCPU-hours."]}}